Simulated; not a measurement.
{"formula": "La3(BO3)S3", "space_group": "P-1", "property": "lattice thermal conductivity", "of": {"temperature_K": 300}, "method": {"name": "the phonons' Boltzmann equation with three-phonon, four-phonon and isotope scattering, and wave-like tunnelling between branches, on forces from r²SCAN", "program": "The DFT code, phono3py 4.13 and FourPhonon 1.3, with our own scripts for the force constants", "known_error": "In our test of r²SCAN near 300 K on 44 crystals that are bonded in three dimensions, it lay typically 13% above single crystals' measured values and 50% above polycrystals', and one in ten was off by a factor of 2."}, "notes": ["The crystal is taken as perfectly ordered, and any mixing of its elements on one kind of site, as in a solid solution, would usually lower the conductivity, and greatly if their masses differ widely.", "The conductivity is a mean over directions, for the perfect lattice as it is at 0 K, whether or not that survives to this temperature.", "The force constants were fitted to the forces in 142 randomly displaced supercells, with Born charges found by perturbation theory with r²SCAN.", "The strongest bonds set the cubic forces' share, which says little of a loosely held atom.", "The carriers' medians are weighted by the heat that each mode carries, and that of the free path needn't be the product of the other two. These medians follow whichever modes still carry the heat, so more scattering can raise them.", "Branches are counted from the lowest at each wavevector.", "The phonons' mesh has 385 wavevectors, and a listed mode's share of the heat is that of all its equivalent wavevectors together. The modes nearest Γ also stand for the longer waves that the mesh misses, so their shares, and those of the lowest frequencies, depend on the mesh.", "Tunnelling between branches is in the conductivity, and is left out of the shares of the heat and of the medians.", "An element's sites are numbered in the order in which the structure lists them.", "Wavevectors q are in the reciprocal axes of the conventional cell.", "The remaining notes are on the crystal's structure and ground state.", "The gap in r²SCAN is typically 20 to 30% too narrow, by our tests."], "values": {"conductivity_W_per_m_K": 2.8, "conductivity_by_axis_W_per_m_K": {"a": 3.2, "b": 2.4, "c": 2.7}, "principal_conductivities_W_per_m_K": [2.3, 2.8, 3.4], "isotopically_pure_conductivity_W_per_m_K": 2.8, "conductivity_in_100_nm_grains_W_per_m_K": 1.9, "conductivity_by_axis_within_one_100_nm_grain_W_per_m_K": {"a": 2.4, "b": 1.6, "c": 1.8}, "frequency_below_which_heat_is_carried_in_100_nm_grains_cm-1": {"50%": 59, "90%": 136}, "percent_of_heat_by_the_lowest_three_branches_in_100_nm_grains": 56, "lattice_thermal_diffusivity_mm2_per_s": 1.6, "isochoric_heat_capacity_MJ_per_m3_K": 1.74, "heat_carriers": {"median_free_path_nm": 38, "median_speed_km_per_s": 2.6, "median_lifetime_ps": 12, "percent_of_heat_capacity_that_carries_half_the_heat": 0.53}, "frequency_below_which_heat_is_carried_cm-1": {"50%": 45, "90%": 115}, "percent_of_heat_by_frequency_cm-1": {"0 to 20": 8, "20 to 40": 34, "40 to 60": 23, "60 to 80": 13, "80 to 100": 8, "100 to 120": 5, "120 to 140": 3, "140 to 160": 2, "over 160": 5}, "percent_of_heat_by_branch": {"1": 20, "2": 23, "3": 25, "4": 5, "5": 5, "6": 2, "7 to 60": 20}, "modes_that_carry_the_most_heat": [{"branch": 3, "at": "q = (0, 1/7, 0)", "equivalent_wavevectors": 2, "frequency_cm-1": 32, "speed_km_per_s": 5.3, "lifetime_ps": 42, "percent_of_heat": 4.4}, {"branch": 3, "at": "q = (0, 0, 1/5)", "equivalent_wavevectors": 2, "frequency_cm-1": 31, "speed_km_per_s": 5.3, "lifetime_ps": 40, "percent_of_heat": 3.9}, {"branch": 3, "at": "q = (1/11, 0, 0)", "equivalent_wavevectors": 2, "frequency_cm-1": 38, "speed_km_per_s": 5.2, "lifetime_ps": 24, "percent_of_heat": 3.2}, {"branch": 3, "at": "q = (1/11, 0, 1/5)", "equivalent_wavevectors": 2, "frequency_cm-1": 53, "speed_km_per_s": 5.4, "lifetime_ps": 22, "percent_of_heat": 2.3}, {"branch": 1, "at": "q = (0, 0, 1/5)", "equivalent_wavevectors": 2, "frequency_cm-1": 16, "speed_km_per_s": 2.8, "lifetime_ps": 68, "percent_of_heat": 1.9}, {"branch": 2, "at": "q = (0, 0, 1/5)", "equivalent_wavevectors": 2, "frequency_cm-1": 17, "speed_km_per_s": 2.9, "lifetime_ps": 58, "percent_of_heat": 1.8}, {"branch": 2, "at": "q = (0, 1/7, 0)", "equivalent_wavevectors": 2, "frequency_cm-1": 17, "speed_km_per_s": 2.8, "lifetime_ps": 56, "percent_of_heat": 1.6}, {"branch": 3, "at": "q = (0, 1/7, −1/5)", "equivalent_wavevectors": 2, "frequency_cm-1": 45, "speed_km_per_s": 5.0, "lifetime_ps": 19, "percent_of_heat": 1.6}], "heat_capacity_weighted_anharmonic_linewidth_percent_of_frequency": 2.2, "cubic_forces_at_classical_thermal_displacements_percent_of_harmonic": 14, "four_phonon_percent_of_heat_carrying_phonons_scattering": 10, "tunnelling_percent_of_conductivity": 9}, "structure": {"cell": {"a": 4.195, "b": 7.921, "c": 11.562, "alpha": 90.95, "beta": 91.5, "gamma": 90.68}, "sites": [["La", "2i", 0.2257, 0.2451, 0.0062], ["La", "2i", 0.2286, 0.6304, 0.6747], ["La", "2i", 0.268, 0.1387, 0.6471], ["B", "2i", 0.3913, 0.5578, 0.1508], ["O", "2i", 0.2653, 0.6209, 0.0496], ["O", "2i", 0.2832, 0.4056, 0.1918], ["O", "2i", 0.3349, 0.3671, 0.8019], ["S", "2i", 0.2323, 0.6289, 0.4161], ["S", "2i", 0.254, 0.9378, 0.8621], ["S", "2i", 0.2528, 0.1154, 0.3939]], "relaxed_in": "r²SCAN", "starting_structure": "a guess, made by putting other elements into another crystal's structure, and relaxing or resizing it with learned potentials"}, "ground_state": {"method": "r²SCAN", "program": "dft", "energy_above_hull_meV_per_atom": 0, "magnetic_order": "none"}, "notes_on_the_results": {"notes": ["The direction of the lowest principal value lies 30° from b.", "The conductivity would be 11% higher without four-phonon scattering, and unchanged in the relaxation-time approximation.", "Our own correction for the longest sound waves, which phono3py's mesh samples poorly, gives 15% of the conductivity.", "The grains' walls are taken to scatter every phonon. The conductivity in grains includes 0.26 W/(m K) of tunnelling, which was calculated again with the walls' scattering added to the modes' widths. The values by axis within one grain include tunnelling.", "Tunnelling isn't calculated again for the mean values without four-phonon scattering and with one isotope of each element, but is held at 0.26 W/(m K).", "By the fitted force constants, the lowest optical mode at Γ is 64 cm⁻¹, with 80% of its kinetic energy on La (43% on La1 and 33% on La3) and 12% on S; and the lowest mode of the waves that double the cell, at q = (0, 0, 1/2), is 37 cm⁻¹, moving the atoms mostly along b, with 74% of its kinetic energy on La (49% on La1 and 16% on La2), 13% on O and 11% on S. Under 40 cm⁻¹ the fit can be off by tens of cm⁻¹, and can hide a weak instability. A mode can be low because its atoms are heavy, so these shares needn't show which atom is held most loosely.", "A separate calculation of its harmonic spectrum, by frozen waves, found no imaginary mode at its own wavevectors."]}, "run_times": {"this_property": ["Drawing of randomly displaced supercells: 3 s on 4 vCPUs (AMD EPYC).", "r²SCAN single point, 146 runs: from 11 s (60 atoms, 2×2×2 k-mesh) to 60 s (100 atoms, 2×2×2 k-mesh) on 16 vCPUs, summing to 59 min.", "r²SCAN DFPT permittivity and Born charges with their ground state (20 atoms, 40 k-points, further k-points of its own for the field's response): 45 s on 16 vCPUs (AMD EPYC).", "phono3py and FourPhonon, phonon Boltzmann transport with three-phonon scattering and randomly sampled four-phonon processes, after a fit of force constants to given forces (20 atoms, 385 three-phonon q-points): 15 min on 16 vCPUs (AMD EPYC).", "Together these used 20 vCPU-hours."]}}